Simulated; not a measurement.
{"material": "Fd-3m Si(110) on Cc Cu₂SiSe₃(010)", "family": "junctions of semiconductors and insulators", "design": {"substrate": "Cu2SiSe3", "film": "Si", "fit": 1}, "method": "One abrupt interface between two stoichiometric slabs in vacuum, at 0 K, with the film strained to the substrate. Indices are on the axes of each space group's standard setting. Each crystal was relaxed beforehand in r²SCAN+rVV10 in VASP. The learned potential PET-MAD ranked its faces and endings, and with D3 chose the arrangement, and but for magnetic metals and some other magnets set the film's thinning and inner displacements and each slab's far face, which DFT holds as they are. r²SCAN+rVV10 in our DFT code (PAW, 480 eV, dipole correction) relaxed up to 6 Å on each side of the interface, and the same atoms of each slab alone, for up to three pairs of endings. The values are those of the pair with the highest work of separation less the cost of its two cuts, which is the potential's less what the bare slabs gain in DFT. Band edges are those of the unstrained bulk crystals in HSE06, plus any spin–orbit shift from r²SCAN in VASP, lined up by the atoms' potentials in each slab's middle, and followed to the interface along any field there.", "check_against_measurements": {"summary": "The valence offsets were compared with published measurements on 103 pairs, whatever face was measured, and the conduction offsets on 40, many of them derived from measured gaps. They were 0.91 and 0.93 eV off (root mean square). Half of the valence offsets were within 0.38 eV, but 19 missed by over 1 eV, and the worst by 3.9 eV. Sorted afterwards, those with a face that is said to be made neutral by a partly filled plane, or with a warning of a field, did no better than predicting no change, and those with a gap of over 6 eV were about 1.2 eV off. The work and the dipole are unchecked. About a fifth of the library was added after this comparison: most of its magnets, ordered alloys and semimetals, every crystal of over 24 atoms, and those with Pr, Nd or a noble gas.", "properties": {"valence offset": {"bar": "missed, with a mean error in a change of 0.92 eV, against a bar of 0.35 and 1.76 for predicting no change", "least_change_taken_as_resolved": "0.95 eV"}, "conduction offset": {"bar": "missed, with a mean error in a change of 0.70 eV, against a bar of 0.35 and 1.42 for predicting no change", "least_change_taken_as_resolved": "0.95 eV"}}}, "known_limit": "Our DFT code often warns that a k-mesh, which is shifted off Γ, lacks the crystal's symmetry. For 107 bulk crystals with that warning, the HSE06 gaps were within 0.1 eV of VASP's. Its effect on the slabs is untested.", "warnings": ["Nothing tests how far the two crystals would react in time, or whether this interface could be grown. Other faces, endings or oxygen contents can give very different values."], "caution": "Some of these results are doubtful; see the notes after them.", "substrate": {"formula": "Cu2SiSe3", "space_group": "Cc", "lattice_lengths_A": [6.653, 11.686, 6.659], "face": "(010)", "cells_in_the_ending": 1, "outer_planes_before_relaxing": "CuSiSe₂, Cu₂Se₂ at 2.0 Å", "on_the_relaxed_bare_face": "each element's outermost atom lies at a depth of 0.0 Å for Se, 0.9 Å for Si and 1.0 Å for Cu", "hse06_gap_eV": 1.41, "r2scan_rvv10_gap_without_spin_orbit_coupling_eV": 0.71, "spin_orbit_coupling_included": true, "bare_ionisation_energy_eV": 5.52, "bare_electron_affinity_eV": 4.11}, "film": {"formula": "Si", "space_group": "Fd-3m", "lattice_lengths_A": [5.431, 5.431, 5.431], "face": "(110)", "cells_in_the_ending": 1, "outer_planes_before_relaxing": "Si₂, Si₂ at 1.9 Å", "note": "The lattice lengths are the unstrained crystal's, and the bare levels the strained film's.", "hse06_gap_eV": 1.12, "r2scan_rvv10_gap_without_spin_orbit_coupling_eV": 0.72, "spin_orbit_coupling_included": false, "bare_ionisation_energy_eV": 5.55, "bare_electron_affinity_eV": 4.44}, "fit": "2 cells of Si(110) on 1 of Cu₂SiSe₃(010), with [1-12] along [100], in 42.0 Å² and 100 atoms; the film is strained by +1.3% and −0.6% in the plane and +0.1% along its normal", "values": {"valence_offset_eV": 0.02, "conduction_offset_eV": -0.28, "work_of_separation_J_per_m2": 2.16, "shortest_distance_across_A": 2.23, "interface_dipole_eV": 0.06, "alignment": "between types I and II, as the two valence edges are nearly level"}, "standard_errors": {}, "definitions": {"valence_offset_eV": "The film's valence edge less the substrate's.", "conduction_offset_eV": "The film's conduction edge less the substrate's.", "work_of_separation_J_per_m2": "The energy to part the interface into two relaxed slabs, with the film still strained.", "shortest_distance_across_A": "The shortest distance between an atom of the substrate and one of the film.", "interface_dipole_eV": "How far joining raises the film's levels against the substrate's, from where a common vacuum level puts them."}, "search": ["the learned potential PET-MAD, with D3's dispersion, relaxed 32 placings, and has a work of separation of 2.15 J/m² for this one", "Cu₂SiSe₃ ends, before relaxing and in one cell of its face, in CuSiSe₂, Cu₂Se₂ at 2.0 Å", "Si ends, before relaxing and in one cell of its face, in Si₂, Si₂ at 1.9 Å", "the far face of Si, away from the interface, is capped with hydrogen, which the count of atoms includes"], "other_endings": [], "bonding": "shortest distance across 2.23 Å (Si–Cu, the film's atom first); contacts within 1.17 times their covalent radii and 0.7 Å of both atoms' shortest: Si–Cu 2.4 per nm² at 2.23 Å, Si–Si 2.4 per nm² at 2.36 Å, Si–Se 4.8 per nm² at 2.38–2.39 Å", "structure": {"cell_A": [[6.653, 0.0, 0.0], [2.108, 6.317, 0.0], [0.0, 0.0, 60.48]], "symbols": "Se Se Si Cu Se Cu Cu Se Cu Si Se Se Se Se Si Cu Se Cu Cu Se Cu Si Se Se Se Se Si Cu Se Cu Cu Se Cu Si Se Se Se Se Si Cu Se Cu Cu Se Cu Si Se Se Si Si Si Si Si Si Si Si Si Si Si Si Si Si Si Si Si Si Si Si Si Si Si Si H H Si Si Si Si Si Si Si Si Si Si Si Si Si Si Si Si Si Si Si Si Si Si Si Si H H", "substrate_atoms": 48, "positions_from_the_learned_potential_A": [[4.48, 5.41, 7.26], [6.72, 2.44, 7.42], [4.84, 3.4, 8.11], [0.56, 0.26, 8.26], [3.4, 2.3, 9.41], [5.36, 6.15, 9.36], [1.1, 3.07, 9.5], [7.73, 5.5, 9.63], [4.36, 3.16, 11.42], [2.21, 6.16, 11.45], [4.39, 5.55, 11.47], [6.66, 2.24, 11.53], [7.71, 5.4, 13.37], [3.35, 2.39, 13.44], [1.18, 3.01, 13.44], [5.43, 6.31, 13.47], [6.69, 2.36, 15.28], [2.16, 6.3, 15.31], [4.44, 3.14, 15.43], [4.42, 5.52, 15.46], [1.05, 3.16, 17.28], [5.56, 6.16, 17.3], [7.73, 5.54, 17.3], [3.33, 2.25, 17.37], [4.38, 5.4, 19.21], [6.68, 2.39, 19.28], [4.51, 3.01, 19.28], [2.11, 6.31, 19.31], [3.37, 2.36, 21.12], [5.49, 6.3, 21.16], [1.11, 3.14, 21.27], [7.75, 5.52, 21.31], [4.38, 3.16, 23.12], [2.23, 6.16, 23.15], [4.4, 5.54, 23.15], [6.65, 2.25, 23.22], [7.71, 5.4, 25.07], [3.34, 2.38, 25.11], [1.18, 3.01, 25.12], [5.43, 6.31, 25.15], [6.69, 2.35, 26.94], [2.19, 6.28, 27.02], [4.43, 3.12, 27.09], [4.43, 5.49, 27.14], [7.65, 3.05, 29.02], [5.37, 6.19, 29.08], [7.63, 5.49, 28.96], [3.3, 2.23, 29.0], [7.49, 5.33, 52.01], [5.29, 6.14, 52.0], [6.45, 2.17, 50.1], [8.61, 6.13, 50.1], [7.5, 5.33, 48.19], [5.28, 6.13, 48.19], [6.44, 2.18, 46.28], [8.6, 6.13, 46.28], [7.5, 5.34, 44.36], [5.27, 6.13, 44.36], [6.44, 2.18, 42.43], [8.6, 6.13, 42.43], [7.5, 5.34, 40.51], [5.27, 6.13, 40.51], [6.44, 2.18, 38.59], [8.6, 6.13, 38.59], [7.5, 5.34, 36.67], [5.27, 6.13, 36.67], [6.45, 2.18, 34.76], [8.6, 6.13, 34.75], [7.5, 5.32, 32.83], [5.29, 6.13, 32.85], [6.57, 2.26, 30.82], [8.64, 6.24, 30.99], [8.2, 5.84, 53.22], [4.58, 5.63, 53.22], [3.11, 2.17, 52.01], [7.56, 2.98, 52.0], [4.17, 5.33, 50.1], [4.23, 2.97, 50.1], [3.12, 2.18, 48.19], [7.55, 2.97, 48.19], [4.17, 5.34, 46.28], [4.22, 2.97, 46.28], [3.12, 2.18, 44.36], [7.55, 2.97, 44.36], [4.17, 5.34, 42.43], [4.22, 2.97, 42.43], [3.12, 2.18, 40.51], [7.55, 2.97, 40.51], [4.17, 5.34, 38.59], [4.22, 2.97, 38.59], [3.12, 2.18, 36.67], [7.55, 2.97, 36.67], [4.17, 5.33, 34.76], [4.22, 2.97, 34.76], [3.1, 2.18, 32.85], [7.53, 2.95, 32.83], [4.18, 5.33, 30.93], [4.34, 2.95, 31.0], [3.82, 2.68, 53.22], [6.85, 2.47, 53.22]], "relaxed_positions_A": [[4.48, 5.41, 7.26], [6.72, 2.44, 7.42], [4.84, 3.4, 8.11], [0.56, 0.26, 8.26], [3.4, 2.3, 9.41], [5.36, 6.15, 9.36], [1.1, 3.07, 9.5], [7.73, 5.5, 9.63], [4.36, 3.16, 11.42], [2.21, 6.16, 11.45], [4.39, 5.55, 11.47], [6.66, 2.24, 11.53], [7.71, 5.4, 13.37], [3.35, 2.39, 13.44], [1.18, 3.01, 13.44], [5.43, 6.31, 13.47], [6.69, 2.36, 15.28], [2.16, 6.3, 15.31], [4.44, 3.14, 15.43], [4.42, 5.52, 15.46], [1.05, 3.16, 17.28], [5.56, 6.16, 17.3], [7.73, 5.54, 17.3], [3.33, 2.25, 17.37], [4.38, 5.4, 19.21], [6.68, 2.39, 19.28], [4.51, 3.01, 19.28], [2.11, 6.31, 19.31], [3.37, 2.36, 21.12], [5.49, 6.3, 21.16], [1.11, 3.14, 21.27], [7.75, 5.52, 21.31], [4.38, 3.16, 23.12], [2.23, 6.16, 23.15], [4.4, 5.54, 23.15], [6.65, 2.25, 23.22], [7.71, 5.41, 25.07], [3.35, 2.37, 25.11], [1.19, 3.0, 25.12], [5.44, 6.3, 25.16], [6.7, 2.37, 26.96], [2.18, 6.31, 27.03], [4.44, 3.12, 27.09], [4.42, 5.5, 27.15], [7.64, 3.04, 29.04], [5.38, 6.19, 29.08], [7.63, 5.48, 28.96], [3.29, 2.24, 29.0], [7.5, 5.32, 52.03], [5.29, 6.13, 52.03], [6.45, 2.17, 50.13], [8.61, 6.13, 50.13], [7.5, 5.33, 48.22], [5.28, 6.13, 48.22], [6.45, 2.17, 46.3], [8.61, 6.13, 46.3], [7.5, 5.33, 44.38], [5.28, 6.13, 44.38], [6.45, 2.17, 42.46], [8.61, 6.13, 42.46], [7.5, 5.33, 40.54], [5.28, 6.13, 40.54], [6.45, 2.17, 38.62], [8.61, 6.13, 38.62], [7.5, 5.33, 36.7], [5.28, 6.13, 36.7], [6.45, 2.18, 34.78], [8.6, 6.13, 34.77], [7.51, 5.31, 32.84], [5.29, 6.13, 32.86], [6.56, 2.26, 30.83], [8.64, 6.24, 30.99], [8.21, 5.83, 53.25], [4.59, 5.63, 53.25], [3.12, 2.17, 52.03], [7.57, 2.97, 52.03], [4.18, 5.33, 50.13], [4.23, 2.97, 50.13], [3.12, 2.17, 48.22], [7.55, 2.97, 48.22], [4.18, 5.33, 46.3], [4.22, 2.97, 46.3], [3.12, 2.17, 44.38], [7.55, 2.97, 44.38], [4.18, 5.33, 42.46], [4.22, 2.97, 42.46], [3.12, 2.17, 40.54], [7.55, 2.97, 40.54], [4.18, 5.33, 38.62], [4.22, 2.97, 38.62], [3.12, 2.17, 36.7], [7.55, 2.97, 36.7], [4.17, 5.33, 34.77], [4.23, 2.97, 34.77], [3.1, 2.18, 32.85], [7.52, 2.95, 32.85], [4.18, 5.33, 30.93], [4.34, 2.95, 31.01], [3.82, 2.67, 53.25], [6.86, 2.47, 53.25]], "largest_force_eV_per_A": 0.014}, "notes_on_the_results": {"warnings": ["Alone, the slab of Si has states deep in its gap, as a face that isn't fully reconstructed does. Its bare levels, the dipole and the work may therefore be far from a real surface's, and so may the line-up where the crystals hardly bond."]}, "run_times": ["structure search with the learned potential PET-MAD and D3 (100 atoms): 293 s on 16 vCPUs (AMD EPYC).", "r²SCAN+rVV10 potentials and edges of a bulk crystal in our DFT code, 2 runs (2 to 12 atoms): 5 to 14 s each on 16 vCPUs (AMD EPYC, Intel Xeon).", "HSE06 band edges of a bulk crystal in our DFT code, 2 runs (2 to 12 atoms): 6 to 31 s each on 16 vCPUs (AMD EPYC, Intel Xeon).", "r²SCAN+rVV10 relaxation of a slab in our DFT code, 3 runs (48 to 100 atoms): 84 to 603 s each on 16 vCPUs (Intel Xeon).", "r²SCAN+rVV10 single point of a slab in our DFT code, 3 runs (48 to 100 atoms): 21 to 314 s each on 16 vCPUs (Intel Xeon)."]}